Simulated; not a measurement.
{"formula": "Fr2AuBr", "space_group": "R-3m", "property": "Bader charges", "method": {"name": "r²SCAN+rVV10, with Bader's analysis of the density", "program": "our DFT code", "known_error": "In our tests on over 100 crystals, our DFT code's and VASP's mean charges of an element differed by 0.01 e in the median, and by about 0.3 e at most, in perchlorates, where our DFT code's match a calculation with all the electrons."}, "notes": ["A Bader charge is not an oxidation state: in a salt it's usually smaller, and in an alloy it also counts how the atoms share the space.", "Our own script averages the atoms' charges, and gives any maximum of the density on a bond between two like atoms of a non-metal or metalloid to those atoms.", "The values leave out spin–orbit coupling.", "The remaining notes are on the crystal's structure and ground state.", "Nearly all the compounds of Fr from which the hull is built are copies of like elements' compounds, so a missing competing phase is likelier than usual.", "In our tests on compounds of Rh, Ir, Pd, Pt or Au with oxygen or a halogen, the gap in r²SCAN+rVV10 was typically 30 to 50% narrower than HSE06's, which may itself be too wide."], "values": {"mean_charges_e": {"Fr": 0.81, "Au": -0.79, "Br": -0.84}, "mean_basin_volumes_Å3": {"Fr": 45.5, "Au": 50.1, "Br": 47.9}}, "structure": {"cell": {"a": 5.142, "c": 25.501}, "sites": [["Fr", "6c", 0, 0, 0.251], ["Au", "3a", 0, 0, 0], ["Br", "3b", 0, 0, 0.5]], "relaxed_in": "r²SCAN+rVV10", "starting_structure": "a guess, made by putting other elements into another crystal's structure, with its cell estimated from like compounds, by learned potentials and a fit to DFT's volumes"}, "ground_state": {"method": "r²SCAN+rVV10", "program": "our DFT code", "energy_above_hull_meV_per_atom": 86, "magnetic_order": "none"}, "notes_on_the_results": {"notes": ["The basins leave out 3% of the cell, where the density is under 0.001 electrons per bohr³."]}, "run_times": {"this_property": ["Our DFT code, r²SCAN+rVV10 single point with Bader charges (4 atoms, 242 k-points): 23 s on 4 vCPUs (Intel Xeon)."]}}